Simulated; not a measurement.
{"material": "F-43m CdS(110) on Fddd SrN₆(011)", "family": "junctions of semiconductors and insulators", "design": {"substrate": "SrN6", "film": "CdS F-43m", "fit": 1}, "method": "One abrupt interface between two stoichiometric slabs in vacuum, at 0 K, with the film strained to the substrate. Indices are on the axes of each space group's standard setting. Each crystal was relaxed beforehand in r²SCAN+rVV10 in VASP. The learned potential PET-MAD ranked its faces and endings, and with D3 chose the arrangement, and but for magnetic metals and some other magnets set the film's thinning and inner displacements and each slab's far face, which DFT holds as they are. r²SCAN+rVV10 in our DFT code (PAW, 480 eV, dipole correction) relaxed up to 6 Å on each side of the interface, and the same atoms of each slab alone, for up to three pairs of endings. The values are those of the pair with the highest work of separation less the cost of its two cuts, which is the potential's less what the bare slabs gain in DFT. Band edges are those of the unstrained bulk crystals in HSE06, plus any spin–orbit shift from r²SCAN in VASP, lined up by the atoms' potentials in each slab's middle, and followed to the interface along any field there.", "check_against_measurements": {"summary": "The valence offsets were compared with published measurements on 103 pairs, whatever face was measured, and the conduction offsets on 40, many of them derived from measured gaps. They were 0.91 and 0.93 eV off (root mean square). Half of the valence offsets were within 0.38 eV, but 19 missed by over 1 eV, and the worst by 3.9 eV. Sorted afterwards, those with a face that is said to be made neutral by a partly filled plane, or with a warning of a field, did no better than predicting no change, and those with a gap of over 6 eV were about 1.2 eV off. The work and the dipole are unchecked. About a fifth of the library was added after this comparison: most of its magnets, ordered alloys and semimetals, every crystal of over 24 atoms, and those with Pr, Nd or a noble gas.", "properties": {"valence offset": {"bar": "missed, with a mean error in a change of 0.92 eV, against a bar of 0.35 and 1.76 for predicting no change", "least_change_taken_as_resolved": "0.95 eV"}, "conduction offset": {"bar": "missed, with a mean error in a change of 0.70 eV, against a bar of 0.35 and 1.42 for predicting no change", "least_change_taken_as_resolved": "0.95 eV"}}}, "known_limit": "Our DFT code often warns that a k-mesh, which is shifted off Γ, lacks the crystal's symmetry. For 107 bulk crystals with that warning, the HSE06 gaps were within 0.1 eV of VASP's. Its effect on the slabs is untested.", "warnings": ["Nothing tests how far the two crystals would react in time, or whether this interface could be grown. Other faces, endings or oxygen contents can give very different values."], "substrate": {"formula": "SrN6", "space_group": "Fddd", "lattice_lengths_A": [6.105, 11.567, 11.611], "face": "(011)", "cells_in_the_ending": 1, "outer_planes_before_relaxing": "N₂, N₂ at 0.5 Å, N₂ at 1.1 Å, Sr₂ at 1.6 Å", "on_the_relaxed_bare_face": "each element's outermost atom lies at a depth of 0.0 Å for N and 1.5 Å for Sr", "hse06_gap_eV": 4.91, "r2scan_rvv10_gap_without_spin_orbit_coupling_eV": 4.04, "spin_orbit_coupling_included": true, "bare_ionisation_energy_eV": 7.14, "bare_electron_affinity_eV": 2.22}, "film": {"formula": "CdS", "space_group": "F-43m", "lattice_lengths_A": [5.862, 5.862, 5.862], "face": "(110)", "cells_in_the_ending": 1, "outer_planes_before_relaxing": "CdS, CdS at 2.1 Å", "on_the_relaxed_bare_face": "each element's outermost atom lies at a depth of 0.0 Å for S and 0.7 Å for Cd", "note": "The lattice lengths are the unstrained crystal's, and the bare levels the strained film's.", "hse06_gap_eV": 2.11, "r2scan_rvv10_gap_without_spin_orbit_coupling_eV": 1.5, "spin_orbit_coupling_included": true, "bare_ionisation_energy_eV": 6.72, "bare_electron_affinity_eV": 4.61}, "fit": "2 cells of CdS(110) on 1 of SrN₆(011), with [001] along [100], in 50.0 Å² and 114 atoms; the film is strained by +4.1% and −1.1% in the plane and −2.1% along its normal", "values": {"valence_offset_eV": 0.63, "conduction_offset_eV": -2.18, "work_of_separation_J_per_m2": 0.58, "shortest_distance_across_A": 2.37, "interface_dipole_eV": 0.21, "alignment": "straddling (type I), with the lower conduction edge in CdS and the higher valence edge in CdS"}, "standard_errors": {}, "definitions": {"valence_offset_eV": "The film's valence edge less the substrate's.", "conduction_offset_eV": "The film's conduction edge less the substrate's.", "work_of_separation_J_per_m2": "The energy to part the interface into two relaxed slabs, with the film still strained.", "shortest_distance_across_A": "The shortest distance between an atom of the substrate and one of the film.", "interface_dipole_eV": "How far joining raises the film's levels against the substrate's, from where a common vacuum level puts them."}, "search": ["the learned potential PET-MAD, with D3's dispersion, relaxed 32 placings, and has a work of separation of 0.54 J/m² for this one", "SrN₆ ends, before relaxing and in one cell of its face, in N₂, N₂ at 0.5 Å, N₂ at 1.1 Å, Sr₂ at 1.6 Å", "CdS ends, before relaxing and in one cell of its face, in CdS, CdS at 2.1 Å"], "other_endings": [], "bonding": "shortest distance across 2.37 Å (Cd–N, the film's atom first); contacts within 1.17 times their covalent radii and 0.7 Å of both atoms' shortest: Cd–N 2.0 per nm² at 2.37 Å, S–Sr 4.0 per nm² at 3.20 Å", "structure": {"cell_A": [[6.105, 0.0, 0.0], [0.0, 8.195, 0.0], [0.0, 0.0, 56.0]], "symbols": "N N N N N N Sr Sr N N N N N N N N N N N N Sr Sr N N N N N N N N N N N N Sr Sr N N N N N N N N N N N N Sr Sr N N N N N N N N N N N N Sr Sr N N N N N N Cd S Cd S Cd S Cd S Cd S Cd S Cd S Cd S Cd S Cd S Cd S Cd S Cd S Cd S Cd S Cd S Cd S Cd S Cd S Cd S Cd S Cd S", "substrate_atoms": 70, "positions_from_the_learned_potential_A": [[0.57, 3.42, 7.31], [0.95, 7.52, 7.32], [1.55, 2.92, 7.66], [6.08, 7.01, 7.67], [2.57, 2.42, 8.03], [5.06, 6.51, 8.04], [4.59, 3.97, 8.8], [3.03, 8.06, 8.8], [5.19, 1.39, 9.29], [2.43, 5.48, 9.28], [6.1, 0.88, 9.82], [1.53, 4.98, 9.82], [0.91, 0.36, 10.33], [0.62, 4.45, 10.34], [3.69, 7.64, 11.35], [3.94, 3.55, 11.35], [4.58, 7.1, 11.88], [3.05, 3.01, 11.88], [5.47, 6.59, 12.43], [2.16, 2.49, 12.43], [1.53, 8.15, 12.9], [6.1, 4.05, 12.9], [2.16, 5.61, 13.37], [5.47, 1.51, 13.37], [3.05, 5.08, 13.92], [4.58, 0.98, 13.92], [3.94, 4.52, 14.46], [3.69, 0.42, 14.46], [0.64, 3.6, 15.44], [0.89, 7.69, 15.44], [1.53, 3.04, 15.97], [6.1, 7.14, 15.97], [2.41, 2.51, 16.53], [5.22, 6.6, 16.53], [4.58, 4.07, 17.0], [3.05, 8.16, 17.0], [5.22, 1.53, 17.46], [2.41, 5.63, 17.46], [6.1, 1.0, 18.02], [1.53, 5.09, 18.02], [0.89, 0.44, 18.56], [0.64, 4.54, 18.56], [3.69, 7.71, 19.54], [3.94, 3.61, 19.54], [4.58, 7.15, 20.07], [3.05, 3.05, 20.07], [5.47, 6.62, 20.63], [2.16, 2.52, 20.63], [1.53, 8.18, 21.09], [6.1, 4.08, 21.09], [2.14, 5.63, 21.62], [5.45, 1.53, 21.49], [3.05, 5.11, 22.15], [4.58, 1.02, 22.06], [3.96, 4.57, 22.65], [3.7, 0.46, 22.61], [0.57, 3.57, 23.68], [0.86, 7.89, 23.64], [1.51, 3.07, 24.16], [6.1, 7.29, 24.14], [2.45, 2.6, 24.67], [5.22, 6.71, 24.66], [4.56, 4.17, 25.25], [3.07, 0.04, 25.14], [5.14, 1.61, 25.76], [2.37, 5.69, 25.34], [0.0, 1.15, 26.23], [1.49, 5.29, 26.01], [0.97, 0.67, 26.67], [0.64, 4.87, 26.7], [2.36, 5.47, 48.03], [3.55, 7.52, 48.69], [5.01, 7.51, 46.66], [0.41, 5.46, 46.49], [1.97, 5.45, 44.46], [3.48, 7.5, 44.55], [4.98, 7.48, 42.49], [0.39, 5.43, 42.49], [1.93, 5.43, 40.46], [3.44, 7.48, 40.46], [4.98, 7.48, 38.43], [0.39, 5.43, 38.43], [1.93, 5.43, 36.41], [3.44, 7.48, 36.4], [4.98, 7.48, 34.38], [0.39, 5.43, 34.37], [1.99, 5.45, 32.43], [3.48, 7.51, 32.32], [5.01, 7.53, 30.23], [0.36, 5.46, 30.47], [2.14, 5.44, 28.78], [3.54, 7.45, 28.21], [2.36, 1.37, 48.03], [3.55, 3.42, 48.69], [5.01, 3.41, 46.66], [0.41, 1.37, 46.49], [1.97, 1.35, 44.46], [3.48, 3.4, 44.55], [4.98, 3.38, 42.49], [0.39, 1.34, 42.49], [1.93, 1.34, 40.46], [3.44, 3.38, 40.46], [4.98, 3.38, 38.43], [0.39, 1.34, 38.43], [1.93, 1.34, 36.41], [3.44, 3.38, 36.4], [4.98, 3.38, 34.38], [0.39, 1.34, 34.37], [1.96, 1.35, 32.39], [3.48, 3.39, 32.32], [4.98, 3.4, 30.21], [0.41, 1.38, 30.36], [2.19, 1.34, 28.6], [3.51, 3.43, 28.18]], "relaxed_positions_A": [[0.57, 3.42, 7.31], [0.95, 7.52, 7.32], [1.55, 2.92, 7.66], [6.08, 7.01, 7.67], [2.57, 2.42, 8.03], [5.06, 6.51, 8.04], [4.59, 3.97, 8.8], [3.03, 8.06, 8.8], [5.19, 1.39, 9.29], [2.43, 5.48, 9.28], [6.1, 0.88, 9.82], [1.53, 4.98, 9.82], [0.91, 0.36, 10.33], [0.62, 4.45, 10.34], [3.69, 7.64, 11.35], [3.94, 3.55, 11.35], [4.58, 7.1, 11.88], [3.05, 3.01, 11.88], [5.47, 6.59, 12.43], [2.16, 2.49, 12.43], [1.53, 8.15, 12.9], [6.1, 4.05, 12.9], [2.16, 5.61, 13.37], [5.47, 1.51, 13.37], [3.05, 5.08, 13.92], [4.58, 0.98, 13.92], [3.94, 4.52, 14.46], [3.69, 0.42, 14.46], [0.64, 3.6, 15.44], [0.89, 7.69, 15.44], [1.53, 3.04, 15.97], [6.1, 7.14, 15.97], [2.41, 2.51, 16.53], [5.22, 6.6, 16.53], [4.58, 4.07, 17.0], [3.05, 8.16, 17.0], [5.22, 1.53, 17.46], [2.41, 5.63, 17.46], [6.1, 1.0, 18.02], [1.53, 5.09, 18.02], [0.89, 0.44, 18.56], [0.64, 4.54, 18.56], [3.69, 7.71, 19.54], [3.94, 3.61, 19.54], [4.58, 7.15, 20.07], [3.05, 3.05, 20.07], [5.47, 6.62, 20.63], [2.16, 2.52, 20.63], [1.53, 8.18, 21.09], [6.1, 4.08, 21.09], [2.15, 5.65, 21.63], [5.45, 1.55, 21.49], [3.06, 5.11, 22.15], [4.58, 1.03, 22.07], [3.96, 4.56, 22.66], [3.71, 0.48, 22.62], [0.57, 3.57, 23.66], [0.85, 7.89, 23.63], [1.51, 3.06, 24.16], [6.09, 7.28, 24.13], [2.45, 2.58, 24.67], [5.23, 6.69, 24.65], [4.57, 4.17, 25.25], [3.07, 0.04, 25.13], [5.13, 1.6, 25.76], [2.37, 5.7, 25.33], [-0.0, 1.15, 26.23], [1.5, 5.29, 26.0], [0.96, 0.66, 26.68], [0.66, 4.87, 26.71], [2.36, 5.48, 48.04], [3.55, 7.53, 48.7], [5.01, 7.53, 46.66], [0.41, 5.48, 46.5], [1.97, 5.46, 44.46], [3.48, 7.51, 44.56], [4.98, 7.5, 42.5], [0.39, 5.45, 42.5], [1.93, 5.45, 40.47], [3.44, 7.5, 40.47], [4.98, 7.5, 38.44], [0.39, 5.45, 38.44], [1.93, 5.45, 36.41], [3.44, 7.5, 36.41], [4.98, 7.5, 34.38], [0.39, 5.45, 34.38], [1.99, 5.46, 32.43], [3.47, 7.52, 32.32], [5.0, 7.52, 30.23], [0.35, 5.45, 30.47], [2.12, 5.41, 28.76], [3.54, 7.42, 28.19], [2.36, 1.39, 48.04], [3.55, 3.44, 48.7], [5.01, 3.43, 46.66], [0.41, 1.38, 46.5], [1.97, 1.37, 44.46], [3.48, 3.42, 44.56], [4.98, 3.4, 42.5], [0.39, 1.35, 42.5], [1.93, 1.35, 40.47], [3.44, 3.4, 40.47], [4.98, 3.4, 38.44], [0.39, 1.35, 38.44], [1.93, 1.35, 36.41], [3.44, 3.4, 36.41], [4.98, 3.4, 34.38], [0.39, 1.35, 34.38], [1.95, 1.36, 32.39], [3.47, 3.39, 32.32], [4.98, 3.4, 30.22], [0.4, 1.37, 30.35], [2.19, 1.32, 28.59], [3.51, 3.41, 28.18]], "largest_force_eV_per_A": 0.022}, "run_times": ["structure search with the learned potential PET-MAD and D3 (114 atoms): 348 s on 16 vCPUs (Intel Xeon).", "r²SCAN+rVV10 potentials and edges of a bulk crystal in our DFT code, 2 runs (2 to 14 atoms): 7 to 13 s each on 16 vCPUs (AMD EPYC, Intel Xeon).", "HSE06 band edges of a bulk crystal in our DFT code, 2 runs (2 to 14 atoms): 7 to 13 s each on 16 vCPUs (AMD EPYC, Intel Xeon).", "r²SCAN+rVV10 relaxation of a slab in our DFT code, 3 runs (44 to 114 atoms): 38 to 144 s each on 16 vCPUs (AMD EPYC).", "r²SCAN+rVV10 single point of a slab in our DFT code, 3 runs (44 to 114 atoms): 42 to 142 s each on 16 vCPUs (AMD EPYC, Intel Xeon)."]}